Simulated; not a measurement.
{"reaction": "SiCl(CH3)3 + Si(NH2)4 → Si(CH3)3(NH2) + SiCl(NH2)3", "site": "Si(NH2)4 stands for an amino group. The surface is silicon nitride.", "what": "Exchange. It breaks Si–Cl and Si–N, and makes Si–N and Si–Cl.", "about": "In area-selective deposition, unwanted growth often starts at a few sites or flaws of the surface that should stay bare. This is one first reaction at such a site, of a precursor, a fragment of one, an inhibitor, a co-reactant or a by-product. The second reactant is a small molecule that stands for one site of a surface, and its other groups only cap the bonds that would go on into the solid. It's free in the gas, so it lacks the solid's stiffness, crowding and neighbouring sites, and a cap that bends round and binds can set a value or a trend. Each molecule is taken as a monomer, though some dimerise, as many of Al's do. The entropies and rates are those of two free molecules, so they don't give a chance of sticking to a surface. The reaction was listed by rule, so the same pair may react faster in another way, and its molecules may never have been made. A complex may be held by a cap, and needn't be the lowest. Formulas show which atoms were joined at the start, and no multiple bonds.", "method": {"program": "PySCF 2.15.1, in Gaussian basis sets with density fitting. Elements beyond Kr have scalar-relativistic core potentials, and lighter ones no relativity.", "search": "The learned potential OrbMol-v2 searched each molecule's shapes, conformers and spins. It sought the path from random guesses with the bonds half made, and by drawing the free molecules together, and followed each saddle down on both sides. Isomers of one complex are taken to interconvert freely.", "structures": "The lowest few forms of each molecule and the lowest path's saddles were relaxed in ωB97X-D3(BJ), in def2-TZVP with def2-SVP on C and H. So were that path's intermediates, and the reactants' complex and the deepest one where the potential binds them by over 34 kJ/mol, in one whole spin. That functional also gave the harmonic vibrations (by finite differences), the dipoles, the Mayer bond orders and the Hirshfeld charges, whose free atoms are spherical, spin-restricted Hartree–Fock ones.", "energies": "Single points on those structures in def2-TZVPD, with no counterpoise correction. ωB97M-V is the main method, and each molecule has the spin that is lowest in it. Open shells are unrestricted, and so is a singlet saddle, pair's complex or molecule with a partly filled d shell, where ωB97X-D3(BJ) finds that lower. Those states were tested for stability only in that functional, from which the others start. The d⁰ molecules of Cr, Ru and Os were tested too, unless a doubt says otherwise, but are taken as open shells only where all four functionals prefer that by 8 kJ/mol or more, since exact exchange favours it. Other singlet molecules are restricted and untested. r²SCAN has no exact exchange, and usually puts barriers too low. Spin–orbit coupling is left out, but for the levels of free O, OH and halogen atoms, which are from separate first-order PBE0 runs in our DFT code.", "CCSD(T)": "On restricted Hartree–Fock orbitals with a frozen core, in def2-TZVPP, plus MP2's change on going to def2-QZVPP. It isn't extrapolated to a complete basis. Transition metals' outer s and p shells, and the d shells of Ga to Br and In to I, are correlated in these valence bases with no counterpoise correction, which overbinds their saddles and complexes (by up to 26 kJ/mol, or 39%, in a few tests in MP2).", "thermal_terms": "Ideal gases at 1 bar, of rigid rotors with unscaled harmonic vibrations, each in one conformer. The entropy of modes under about 100 cm⁻¹ is damped by Grimme's formula. All the methods share these terms.", "rates": "Transition-state theory from the free reactants over each saddle, with Eckart's tunnelling. That is in series with their meeting, as hard spheres 5 Å across, and with the products' parting, by detailed balance with such a meeting (or for a single product, with its falling apart at kT/h). They're forward rates, in the limit of high pressure, with any complex in a steady state. An error of 10 kJ/mol changes one eightfold at 300 °C. The shared entropies' error can be tenfold too, and isn't in the spread."}, "known_errors": ["Against measurements on small molecules, ωB97M-V missed three of our five marks. Its reaction enthalpies are off by 7 kJ/mol on average (8%) in 27 cases with no transition metal, which passed, and by 20 (24%) in 14 with one, which missed. Its 16 rates of abstraction are off threefold on average, which passed. Its 12 other rates are off twentyfold, and their changes between like cases by 106%, which missed. The worst are its only two of transition metals: Ti(NMe2)4 with NH3 is ten million times too slow, for no known reason, and Fe(CO)4 with H2, which changes spin, 20,000 times too fast. Its 20 activation energies are off by 7 kJ/mol (42%), which missed. In that order CCSD(T), which lacks that Ti case, is off by 6%, 16%, elevenfold, eightfold and 21%. Four more cases have no calculated rate. Nearly all the rates are of silanes and germanes, and none is of Mo, W, Ru, Rh or Ir, nor of an exchange between centres, a silylation, an addition to an oxo or a transfer of O.", "In 47 random cases with a rate, most of them small, a separate search from other random starts gave one over ten times higher in 1 (2%), by 300,000 times, and over ten times lower in 2.", "DFT refines only the potential's lowest saddle for a stage, unless that fails. ", "No site's model was checked against a measurement on a surface. So a small difference between two sites may be chance."], "molecules": {"SiCl(CH3)3": {"spin": "singlet", "reacting_bonds": ["Si–Cl 2.08 Å, order 1.09"], "charges_e": ["Si +0.39"], "dipole_D": 2.32, "symmetry_number": 3}, "Si(NH2)4": {"spin": "singlet", "reacting_bonds": ["Si–N 1.72 Å, order 1.18"], "charges_e": ["Si +0.46"], "dipole_D": 0.01, "symmetry_number": 4}, "Si(CH3)3(NH2)": {"spin": "singlet", "reacting_bonds": ["Si–N 1.73 Å, order 1.15"], "charges_e": ["Si +0.41"], "dipole_D": 0.75, "symmetry_number": 1}, "SiCl(NH2)3": {"spin": "singlet", "reacting_bonds": ["Si–Cl 2.07 Å, order 1.10"], "charges_e": ["Si +0.44"], "dipole_D": 2.49, "symmetry_number": 1}}, "reaction_enthalpy_at_298_K_kJ_mol": {"ωB97M-V": 15.1, "PW6B95-D3(BJ)": 15.2, "PBE0-D3(BJ)": 15.4, "r²SCAN-D4": 15.5, "CCSD(T)": 15.8, "range": "0.7 kJ/mol, 5% of their mean size", "signs": "agree"}, "of_which_zero_point_kJ_mol": -3.5, "reaction_entropy_at_298_K_J_mol_K": 33.6, "ωB97M-V_reaction_free_energy_at_1_bar_kJ_mol": {"100 °C": 2.6, "200 °C": -0.6, "300 °C": -3.9, "400 °C": -7.3}, "paths": [{"whole_spin": "singlet", "tries": 224, "path": "The lowest found. A lower one may exist.", "stages": [{"saddle_between": "the reactants' complex and an intermediate that of the reacting bonds has only the old Si–N and the new Si–N, by descents on the potential, whose saddle is like this one", "imaginary_mode_cm-1": "84i", "enthalpy_over_the_free_reactants_at_298_K_kJ_mol": {"ωB97M-V": 71.4, "PW6B95-D3(BJ)": 70.9, "PBE0-D3(BJ)": 69.7, "r²SCAN-D4": 73.4, "range": "3.7 kJ/mol, 5% of their mean size", "signs": "agree"}, "of_which_zero_point_kJ_mol": 8.9, "entropy_at_298_K_J_mol_K": -175.6, "parting": ["Si–Cl 2.32 Å, order 0.73", "Si–N 1.81 Å, order 0.90"], "forming": ["Si–N 2.07 Å, order 0.60", "Si–Cl 3.19 Å, order 0.09"], "charge_on_the_first_reactants_atoms_e": -0.24, "structure_Å": "C 0.00 0.00 0.00; H 0.72 0.57 0.61; H -0.93 0.59 -0.07; H 0.40 -0.11 -1.02; Si -0.33 -1.68 0.81; C 1.28 -2.64 0.74; H 2.11 -1.95 0.96; H 1.33 -3.46 1.47; H 1.44 -3.06 -0.26; C -0.64 -1.04 2.58; H 0.08 -0.24 2.81; H -0.55 -1.81 3.36; H -1.65 -0.61 2.65; Cl -1.43 -2.26 -1.15; N -1.46 -3.32 1.36; H -1.16 -4.07 0.75; H -1.18 -3.57 2.31; Si -3.26 -3.20 1.28; N -3.68 -4.45 0.18; H -4.66 -4.68 0.09; H -3.25 -4.41 -0.74; N -3.99 -3.61 2.77; H -4.11 -4.56 3.06; H -4.09 -2.95 3.52; N -3.65 -1.56 1.04; H -4.56 -1.23 1.33; H -3.34 -1.10 0.19"}, {"saddle_between": "an intermediate that of the reacting bonds has only the old Si–N and the new Si–N and the products' complex, by descents on the potential, whose saddle is like this one", "imaginary_mode_cm-1": "107i", "enthalpy_over_the_free_reactants_at_298_K_kJ_mol": {"ωB97M-V": 68.4, "PW6B95-D3(BJ)": 68.0, "PBE0-D3(BJ)": 65.1, "r²SCAN-D4": 68.9, "range": "3.8 kJ/mol, 6% of their mean size", "signs": "agree"}, "of_which_zero_point_kJ_mol": 9.4, "entropy_at_298_K_J_mol_K": -171.1, "parting": ["Si–Cl 3.50 Å, order 0.03", "Si–N 2.05 Å, order 0.60"], "forming": ["Si–N 1.81 Å, order 0.88", "Si–Cl 2.26 Å, order 0.84"], "charge_on_the_first_reactants_atoms_e": -0.05, "structure_Å": "C 0.00 0.00 0.00; H 0.60 0.75 0.55; H 0.16 0.15 -1.08; H -1.06 0.19 0.21; Si 0.48 -1.72 0.54; C 0.13 -1.96 2.35; H 0.64 -1.21 2.96; H -0.96 -1.87 2.51; H 0.45 -2.96 2.68; C -0.40 -3.02 -0.47; H -0.21 -2.91 -1.55; H -1.49 -2.94 -0.32; H -0.10 -4.03 -0.16; Cl 3.26 -0.39 2.20; N 4.18 -2.97 3.16; H 4.60 -2.23 3.68; H 3.56 -3.49 3.77; Si 3.54 -2.54 1.58; N 2.23 -1.90 0.13; H 2.39 -2.53 -0.65; H 2.63 -1.00 -0.14; N 4.87 -2.39 0.47; H 5.62 -3.05 0.67; H 5.28 -1.47 0.42; N 2.66 -4.04 1.44; H 3.00 -4.83 1.97; H 2.24 -4.36 0.58"}], "lowest_complexes_found": [{"what": "an intermediate that of the reacting bonds has only the old Si–N and the new Si–N", "enthalpy_over_the_free_reactants_at_298_K_kJ_mol": {"ωB97M-V": 9.1, "PW6B95-D3(BJ)": 10.4, "PBE0-D3(BJ)": 0.8, "r²SCAN-D4": 3.4, "range": "9.6 kJ/mol, of values near zero", "signs": "too near zero to tell"}, "entropy_at_298_K_J_mol_K": -159.7, "parting": ["Si–Cl 3.96 Å, order 0.00", "Si–N 1.82 Å, order 0.85"], "forming": ["Si–N 1.82 Å, order 0.87", "Si–Cl 3.41 Å, order 0.11"], "other_bonds_between_the_two": ["Cl–H 1.83 Å, order 0.39"], "charge_on_the_first_reactants_atoms_e": -0.26}]}], "rates": {"°C": [100, 200, 300, 400], "log10_rate_constant_cm3_per_molecule_and_s": {"ωB97M-V": [-25.8, -23.6, -22.2, -21.2], "PW6B95-D3(BJ)": [-25.7, -23.6, -22.2, -21.2], "PBE0-D3(BJ)": [-25.5, -23.4, -22.0, -21.1], "r²SCAN-D4": [-26.0, -23.8, -22.4, -21.3], "range": [0.5, 0.4, 0.4, 0.2]}, "ωB97M-V_log10_chance_per_collision": [-16.3, -14.2, -12.8, -11.8], "ωB97M-V_limited_at_300_°C_by": "a saddle", "ωB97M-V_tunnelling_factor_at_the_highest_saddle": [1.0, 1.0, 1.0, 1.0]}, "run_times": ["search over shapes, conformers and spins, with the learned potential OrbMol-v2, 4 runs (11 to 16 atoms): 22 to 44 s each on 4 vCPUs (AMD EPYC, Intel Xeon).", "ωB97X-D3(BJ) relaxations and vibrations, and single points in four functionals, in PySCF, 4 runs (11 to 16 atoms): 249 to 289 s each on 8 vCPUs (AMD EPYC, Intel Xeon).", "search for a reaction's path, with the learned potential OrbMol-v2, 2 runs (27 atoms): 1,985 to 2,143 s each on 16 vCPUs (AMD EPYC).", "ωB97X-D3(BJ) saddle search and vibrations, and single points in four functionals, in PySCF, 2 runs (27 atoms): 2,294 to 2,618 s each on 16 vCPUs (AMD EPYC).", "ωB97X-D3(BJ) relaxation of a complex, its vibrations, and single points in four functionals, in PySCF (27 atoms): 3,030 s on 16 vCPUs (Intel Xeon).", "CCSD(T) in a triple-zeta basis, and MP2 in that and a quadruple-zeta one, in PySCF, 2 runs (14 to 16 atoms): 504 to 904 s each on 16 vCPUs (AMD EPYC).", "CCSD(T) in a triple-zeta basis, and MP2 in that and a quadruple-zeta one, in PySCF, 2 runs (11 to 13 atoms): 298 to 657 s each on 8 vCPUs (AMD EPYC)."]}